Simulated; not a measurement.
{"title": "N dissolved in Ir, between its sites and at its vacancies", "series": ["Light impurities in Ir, at vacancies", "Light impurities in Ir, between the sites", "N in elemental metals, at vacancies", "N in elemental metals, between the sites"], "method": "Plane-wave PAW DFT in VASP 6.6.1, in a neutral periodic cell of the ideal crystal, of fixed size, with no spin–orbit coupling. The supercells have no spin, though PBEsol tested the guest's main structures for a moment. The learned potentials PET-OMat-S 1.0 and PET-MAD-S 1.6 proposed structures and shaped the optimiser's steps, and give none of the values. r²SCAN relaxed them with quicker settings: a coarse 2×2×2 k-mesh, a smearing of 0.2 eV, a cutoff of 400 eV, and softer PAW datasets, some with fewer semicore shells. Those also gave the guest's force constants, by central differences with the host held still. Its final energies are single points at 500 eV, with the recommended or harder datasets, on a 5×5×5 mesh in the coarse mesh's density (Harris's energy), extrapolated from a smearing of 0.1 eV to none. For those each structure was given any symmetry that it had within 0.1 Å, and stretched to those datasets' lattice, which was relaxed at 800 eV. r²SCAN+rVV10, PBEsol and RPBE gave single points at those structures on the coarse mesh, stretched to each one's own lattice (for r²SCAN+rVV10 only to first order, by the pressure), and take r²SCAN's correction for the mesh and its force constants. Each relaxed its own gases and elements.", "search": "Each potential relaxed the guest from starts all over the crystal and within 2.8 Å of each vacancy, and shook the lowest forms. r²SCAN screened the unlike low ones by single points, and relaxed the likeliest. A lower form can be missed, and the guest meets no other defect or guest. Twenty random cases were searched again, harder and from another seed but with the same potentials. They gave no lower interstitial, and one trap that was 0.04 eV lower. ", "definitions": "A solution energy is that of putting one guest atom in the crystal, in the lowest form found, and is positive where that costs energy. It's static unless it has the zero-point energies, of the guest and the gas alone. At a vacancy the guest may take the empty site or lie beside it, and the removed atom joins the host. A binding energy is that gained when an interstitial guest meets a vacancy that is already there. A solubility is the guests per host atom in equilibrium with 1 bar of each named gas, for an ideal gas and guests that don't meet. Above about −2 it only says how far the guest's activity must fall for the solution to be dilute, and any compound that the guest forms with the host would cap it. Values at a temperature count the guest's own harmonic vibrations and its equivalent places, but not the host's vibrations, expansion, melting or changes of phase, which can be worth a decade or two. A relaxation volume is the defect's swelling of the crystal at a fixed shape: the rise in the cell's pressure times its volume, over the bulk modulus for an even scaling of the perfect crystal. A free crystal's can differ much where the crystal is anisotropic or its atoms shift under pressure, and a small one even in sign. The strain energy is roughly what the even swelling would release, and hasn't been taken off.", "known_errors": "The main method was set against measurements of B, C, N or O in metals, few of which are the metals of chips: 4 heats of solution were off by 35% on average (0.32 eV, at worst 0.76, and 1 too high), and their changes between hosts by 29%, with the right sign in 3 of the 3 large ones; 3 heats of solution under −2 eV were off by 3% on average (0.18 eV, at worst 0.25, and 2 too high), and their changes between hosts by 15%, with the right sign in 2 of the 2 large ones; 3 solubilities were off by 1.6 decades on average (at worst 1.6, and 1 too high). That missed our marks for the heats of solution. Any other quantity here is unchecked. In tests, a still finer mesh moved solution and binding energies by up to 0.07 eV (6%) in eight cases, harder datasets at 600 eV by up to 0.04 eV (1%) in six, and a self-consistent density moved five solution energies by up to 0.03 eV (1%). Seventeen metals' vacancies were within 3% of a second program's. The fine mesh's own correction can be 0.6 eV (20 to 60%), so the other methods, which borrow it, aren't wholly independent. The cell's size wasn't tested. Relaxation volumes come from the coarse mesh, and were up to 12% off for five interstitials, and probably about 20% for copper's vacancy, though one doubtful test gave 50%.", "host": {"name": "Ir", "structure": "face-centred cubic", "space_group": "Fm-3m (225)", "r²SCAN lattice constants, Å": [3.853, 3.853, 3.853], "r²SCAN bulk modulus, under a uniform stretch with no relaxation, GPa": 378, "supercell": "108 sites, about 12 Å or more from their images"}, "forms": {"as an interstitial": {"solution energy, eV": {"from N₂ gas": {"static": {"r²SCAN": 2.95, "r²SCAN+rVV10": 2.9, "PBEsol": 2.85, "RPBE": 3.15}, "with zero-point energies": {"r²SCAN": 3.01, "r²SCAN+rVV10": 2.96, "PBEsol": 2.91, "RPBE": 3.21}}, "from NH₃, leaving H₂": {"static": {"r²SCAN": 3.94, "r²SCAN+rVV10": 3.9, "PBEsol": 4.08, "RPBE": 3.96}, "with zero-point energies": {"r²SCAN": 3.56, "r²SCAN+rVV10": 3.51, "PBEsol": 3.71, "RPBE": 3.6}}}, "agreement": "r²SCAN, r²SCAN+rVV10, PBEsol and RPBE put the static solution energy from N₂ gas from 2.85 to 3.15 eV, a spread of 10% of r²SCAN's value.", "log₁₀ of the solubility in this form": {"under N₂": {"100 °C": {"r²SCAN": -44.7, "r²SCAN+rVV10": -44.0, "PBEsol": -43.4, "RPBE": -47.3}, "400 °C": {"r²SCAN": -26.8, "r²SCAN+rVV10": -26.4, "PBEsol": -26.1, "RPBE": -28.3}, "800 °C": {"r²SCAN": -18.4, "r²SCAN+rVV10": -18.2, "PBEsol": -18.0, "RPBE": -19.4}}, "under NH₃ and H₂": {"100 °C": {"r²SCAN": -47.9, "r²SCAN+rVV10": -47.3, "PBEsol": -49.9, "RPBE": -48.4}, "400 °C": {"r²SCAN": -26.0, "r²SCAN+rVV10": -25.7, "PBEsol": -27.1, "RPBE": -26.3}, "800 °C": {"r²SCAN": -15.7, "r²SCAN+rVV10": -15.5, "PBEsol": -16.4, "RPBE": -15.9}}}, "r²SCAN's lowest form": {"form": "The guest lies 1.67 Å from the nearest site, which is one of Ir.", "guest's nearest atoms' distances, Å": {"Ir": [1.91, 1.91, 1.91, 1.91]}, "guest's Bader charge, e": -0.85, "guest's Bader volume, Å³": 6.9, "quanta of the guest's vibrations, meV": [90, 90, 90], "relaxation volume, Å³": 11.4, "strain energy of the fixed cell, eV": 0.1, "atoms around the guest (x y z from it, Å)": "Ir 1.10 1.10 1.10; Ir -1.10 -1.10 1.10; Ir 1.10 -1.10 -1.10; Ir -1.10 1.10 -1.10; Ir 0.97 0.97 -2.90; Ir -0.97 -0.97 -2.90; Ir 0.97 -0.97 2.90; Ir -0.97 0.97 2.90; Ir -2.90 0.97 0.97; Ir 2.90 -0.97 0.97; Ir 0.97 -2.90 0.97; Ir -0.97 2.90 0.97; Ir -2.90 -0.97 -0.97; Ir 2.90 0.97 -0.97; Ir 0.97 2.90 -0.97; Ir -0.97 -2.90 -0.97"}}, "at a vacancy": {"lone vacancy's formation energy, eV": {"r²SCAN": 1.64, "r²SCAN+rVV10": 1.8, "PBEsol": 1.82, "RPBE": 1.46}, "solution energy, with the making of the vacancy, eV": {"from N₂ gas": {"static": {"r²SCAN": 3.78, "r²SCAN+rVV10": 3.78, "PBEsol": 3.68, "RPBE": 3.85}, "with zero-point energies": {"r²SCAN": 3.79, "r²SCAN+rVV10": 3.79, "PBEsol": 3.7, "RPBE": 3.87}}, "from NH₃, leaving H₂": {"static": {"r²SCAN": 4.77, "r²SCAN+rVV10": 4.78, "PBEsol": 4.91, "RPBE": 4.67}, "with zero-point energies": {"r²SCAN": 4.34, "r²SCAN+rVV10": 4.35, "PBEsol": 4.5, "RPBE": 4.26}}}, "binding energy, eV": {"static": {"r²SCAN": 0.81, "r²SCAN+rVV10": 0.92, "PBEsol": 0.99, "RPBE": 0.75}, "with zero-point energies": {"r²SCAN": 0.85, "r²SCAN+rVV10": 0.97, "PBEsol": 1.03, "RPBE": 0.79}}, "agreement": "r²SCAN, r²SCAN+rVV10, PBEsol and RPBE put the static binding energy from 0.75 to 0.99 eV, a spread of 30% of r²SCAN's value.", "log₁₀ of the vacancies per host atom that would trap half of the guests": {"100 °C": {"r²SCAN": -12.2, "r²SCAN+rVV10": -13.8, "PBEsol": -14.7, "RPBE": -11.4}, "400 °C": {"r²SCAN": -7.2, "r²SCAN+rVV10": -8.1, "PBEsol": -8.6, "RPBE": -6.8}, "800 °C": {"r²SCAN": -4.9, "r²SCAN+rVV10": -5.4, "PBEsol": -5.8, "RPBE": -4.6}}, "log₁₀ of the solubility in this form, with vacancies in equilibrium": {"under N₂": {"100 °C": {"r²SCAN": -54.6, "r²SCAN+rVV10": -54.6, "PBEsol": -53.3, "RPBE": -55.6}, "400 °C": {"r²SCAN": -31.8, "r²SCAN+rVV10": -31.8, "PBEsol": -31.1, "RPBE": -32.4}, "800 °C": {"r²SCAN": -21.2, "r²SCAN+rVV10": -21.2, "PBEsol": -20.8, "RPBE": -21.6}}, "under NH₃ and H₂": {"100 °C": {"r²SCAN": -57.8, "r²SCAN+rVV10": -57.9, "PBEsol": -59.9, "RPBE": -56.7}, "400 °C": {"r²SCAN": -31.1, "r²SCAN+rVV10": -31.1, "PBEsol": -32.2, "RPBE": -30.5}, "800 °C": {"r²SCAN": -18.5, "r²SCAN+rVV10": -18.5, "PBEsol": -19.2, "RPBE": -18.1}}}, "in r²SCAN": {"form": "The guest lies 1.01 Å from the nearest site, which is one of Ir. Site with no atom of its own within 0.7 Å: Ir (1.0 Å from the guest).", "guest's nearest atoms' distances, Å": {"Ir": [1.99, 1.99, 1.99]}, "guest's Bader charge, e": -0.7, "guest's Bader volume, Å³": 9.0, "quanta of the guest's vibrations, meV": [60, 60, 69], "relaxation volume, Å³": -0.1, "strain energy of the fixed cell, eV": 0.0, "atoms around the guest (x y z from it, Å)": "Ir -1.33 1.33 0.62; Ir 0.62 1.33 -1.33; Ir -1.33 -0.62 -1.33; Ir -1.34 -2.53 0.60; Ir 2.53 1.34 0.60; Ir 0.60 -2.53 -1.34; Ir 2.53 -0.60 -1.34; Ir 0.60 1.34 2.53; Ir -1.34 -0.60 2.53; Ir 0.60 3.27 0.60; Ir -3.27 -0.60 0.60; Ir 0.60 -0.60 -3.27"}}}, "run_times": ["a perfect crystal, relaxed in r²SCAN in VASP, 3 runs (1 atoms): 59 to 123 s each on 32 vCPUs (AMD EPYC, Intel Xeon).", "a perfect crystal, relaxed in PBEsol in VASP, 2 runs (1 atoms): 42 to 45 s each on 32 vCPUs (AMD EPYC).", "a perfect crystal, relaxed in RPBE in VASP, 2 runs (1 atoms): 52 to 57 s each on 32 vCPUs (AMD EPYC).", "a perfect crystal, relaxed in r²SCAN+rVV10 in VASP, 2 runs (1 atoms): 91 to 92 s each on 32 vCPUs (AMD EPYC).", "a reference gas, relaxed in r²SCAN in VASP, with its vibrations, 3 runs (2 to 4 atoms): 197 to 542 s each on 16 vCPUs (AMD EPYC).", "a reference gas, relaxed in PBEsol in VASP, with its vibrations, 3 runs (2 to 4 atoms): 131 to 211 s each on 16 vCPUs (AMD EPYC).", "a reference gas, relaxed in RPBE in VASP, with its vibrations, 3 runs (2 to 4 atoms): 90 to 210 s each on 16 vCPUs (AMD EPYC).", "a reference gas, relaxed in r²SCAN+rVV10 in VASP, with its vibrations, 3 runs (2 to 4 atoms): 550 to 1,448 s each on 16 vCPUs (AMD EPYC).", "single points in r²SCAN and r²SCAN+rVV10 in VASP, with Bader charges by critic2, and r²SCAN's levels on the fine mesh, 5 runs (107 to 109 atoms): 2,092 to 2,784 s each on 32 vCPUs (AMD EPYC, Intel Xeon).", "a PBEsol single point in VASP, on the coarse mesh, 5 runs (107 to 109 atoms): 580 to 817 s each on 16 vCPUs (AMD EPYC, Intel Xeon).", "a RPBE single point in VASP, on the coarse mesh, 5 runs (107 to 109 atoms): 910 to 2,253 s each on 16 vCPUs (AMD EPYC, Intel Xeon).", "a search for forms and paths with the learned potential PET-OMat-S 1.0, which only proposes structures (109 atoms): 405 s on 8 vCPUs (AMD EPYC).", "a search for forms and paths with the learned potential PET-MAD-S 1.6, which only proposes structures (109 atoms): 909 s on 8 vCPUs (AMD EPYC).", "the choice of the next runs, with any further paths from the learned potential PET-OMat-S 1.0, 3 runs: 1 to 2 s each on 4 vCPUs (AMD EPYC, Intel Xeon).", "a r²SCAN single point in VASP, to screen a proposed structure, 6 runs (108 to 109 atoms): 709 to 1,365 s each on 16 vCPUs (AMD EPYC, Intel Xeon).", "a r²SCAN relaxation in VASP, with the guest's force constants, 2 runs (108 to 109 atoms): 3,369 to 4,566 s each on 32 vCPUs (AMD EPYC).", "a r²SCAN search for a saddle in VASP, with the guest's force constants and a descent to its ends (109 atoms): 6,615 s on 32 vCPUs (AMD EPYC).", "PBEsol single points in VASP, with and without spin, 3 runs (108 to 109 atoms): 2,899 to 3,709 s each on 16 vCPUs (AMD EPYC).", "a search for single sites' forms with the learned potential PET-MAD-S 1.6, which only proposes structures (107 atoms): 290 s on 4 vCPUs (AMD EPYC).", "a search for single sites' forms with the learned potential PET-OMat-S 1.0, which only proposes structures (107 atoms): 127 s on 4 vCPUs (AMD EPYC).", "a r²SCAN relaxation in VASP (107 atoms): 1,349 s on 32 vCPUs (AMD EPYC).", "a search for the guest's forms at a vacancy with the learned potential PET-OMat-S 1.0, which only proposes structures (108 atoms): 174 s on 8 vCPUs (AMD EPYC).", "a search for the guest's forms at a vacancy with the learned potential PET-MAD-S 1.6, which only proposes structures (108 atoms): 247 s on 8 vCPUs (AMD EPYC)."]}